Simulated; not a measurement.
{"formula": "Ta3Mn3C", "space_group": "I4_1md", "property": "orbital make-up of the electronic states", "method": {"name": "r²SCAN, with Löwdin's projections of the states", "program": "our DFT code", "known_error": "In our tests on 61 crystals, our DFT code and VASP agreed within 0.05 eV on a centre and 1 point on a share nine times in ten, but another choice of orbitals often changes a share by 10 to 60% of itself, and typically moves a centre by 0.1 eV, or by 0.3 for an early metal's d and 0.7 for a metal's p."}, "notes": ["Our DFT code projects the states on free atoms' orbitals, made orthogonal by Löwdin's method, and our own script averages over energy, so counts and shares are approximate.", "A shell's centre is the mean energy of the middle 80% of its filled states, over all its element's atoms, and its marks are the means around their 10% and 90% points. Its count includes its share of the bonds, so a formally empty shell has one too.", "Energies are from the Fermi level, and states are counted down to −12 eV, or −17 for Ta 5d and C 2p. A shell may have gaps between its marks, so its centre is a mean and needn't be a level. Weight in a distant band can pull a mark far out, and the centre too.", "Densities of states are of both spins, and are converged to about 5%, except beside narrow peaks and in dips. Those at the Fermi level are averaged over about 0.1 eV, so beside a steep edge they take in its tail.", "The rest of the states lies in shells that aren't named, such as most elements' outer s, or in no orbital, as between the atoms. Most metals' empty p shells aren't projected on, so their neighbours' counts and shares take in part of that weight.", "These states are calculated without spin–orbit coupling, which would split Ta 5d.", "The remaining notes are on the crystal's structure and ground state.", "r²SCAN can give a metal moments that are too large, or that the real one lacks, and can choose the wrong order.", "r²SCAN's large moments on Mn made several metals' volumes over 5% too large in our tests."], "structure": {"cell": {"a": 8.214, "c": 11.606}, "sites": [["Ta", "4a", 0, 0, 0], ["Ta", "4a", 0, 0, 0.3807], ["Ta", "16c", 0.1865, 0.1884, 0.1801], ["Mn", "8b", 0, 0.1675, 0.5961], ["Mn", "8b", 0, 0.2388, 0.8114], ["Mn", "8b", 0, 0.3414, 0.0049], ["C", "8b", 0, 0.2466, 0.3063]], "relaxed_in": "r²SCAN", "starting_structure": "a guess, made by putting other elements into a known structure and scaling its cell"}, "values": {"filled_shells": {"Ta 5d": {"electrons_per_atom": 4.0, "centre_eV": -2.6, "lower_mark_eV": -6.2, "upper_mark_eV": -0.5}, "Mn 3d": {"electrons_per_atom": 5.7, "centre_eV": -2.71, "lower_mark_eV": -4.2, "upper_mark_eV": -0.8}, "C 2p": {"electrons_per_atom": 3.3, "centre_eV": -4.54, "lower_mark_eV": -6.4, "upper_mark_eV": -2.2}}, "states_at_the_fermi_level_per_eV_per_atom": 0.37, "mean_states_per_eV_per_atom_in_ranges_from_the_fermi_level": {"−1.5 to 0 eV": 0.81, "−0.3 to 0 eV": 0.67, "0 to 0.3 eV": 0.35, "0 to 1.5 eV": 0.72}, "shares_at_the_fermi_level_percent": {"Ta 5d": 45, "Mn 3d": 37, "C 2p": 2, "the rest": 16}, "states_at_the_fermi_level_per_eV_per_atom_of_its_element": {"Ta 5d": 0.39, "Mn 3d": 0.32, "C 2p": 0.064}}, "ground_state": {"method": "r²SCAN", "program": "our DFT code", "energy_above_hull_meV_per_atom": 20, "magnetic_order": "ferrimagnetic"}, "notes_on_the_results": {"notes": ["Within 1.5 eV of the Fermi level the density of states, per eV and atom and averaged over about 0.1 eV, is highest (1.01) at −1.00 eV. Within 1.5 eV of the Fermi level it is lowest (0.31) at +0.10 eV.", "The remaining notes are on the crystal's structure and ground state.", "The crystal's relaxation began in space group Fd-3m with 28 atoms in the primitive cell, and didn't keep that symmetry."]}, "run_times": {"this_property": ["Our DFT code, r²SCAN single point with density of states (28 atoms, 6×6×6 k-mesh, 12×12×12 k-mesh for the density of states, spin-polarised): 18 min on 16 vCPUs (Intel Xeon)."]}}